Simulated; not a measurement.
{"property": "segregation of a dopant, solute or vacancy to a planar fault", "host": "Ir", "host_structure": "fcc", "fault": "top of the slip by 1/6[1 1 -2] on (1 1 1)", "guest": "Se on a site of Ir", "series": ["Guests on sites of Ir at the top of the slip by 1/6[1 1 -2] on (1 1 1) in fcc Ir"], "definition": "A segregation energy is that of the cell with the guest at a site, less that with it at the reference, 10.0 Å from the fault's middle. A negative one means that the fault binds the guest. The crystal has slipped by 0.58 of the vector, where its energy is highest, so a negative one lowers the barrier to slip.", "method": "r²SCAN, with plane waves and PAW, in a fixed periodic cell of 120 sites, in which the faults lie 22 Å apart and the guest 9.4 Å from its images. The learned potential PET-MAD, which knows no charge, relaxed 15 starts, with the guest or its neighbours pushed off each site. r²SCAN relaxed every atom, from each ideal site, keeping each start's symmetry, with each atomic plane's centre held sideways. The plane waves faded out smoothly about a cutoff of 570 eV, with Gaussian smearing of 0.2 eV, and energies are taken to zero width. It was relaxed on 4×4×1 k-points, and its energy is on 7×7×2. The DFT code's search for lower electronic states ran on each final structure, on the coarser mesh, and included magnetic ones. PBEsol and RPBE repeated the main sites as single points on r²SCAN's structures, at 330 and 330 eV. The structures were scaled by 0.996 for PBEsol and 1.011 for RPBE, which brings the pure host to that functional's own volume. There is no spin–orbit coupling, and no vibration or temperature. Neighbours are listed out to 3.32 Å, or to 1.22 times the nearest one's distance if that is more.", "known_errors": "These segregation energies haven't been checked against measurements. Wider or longer cells, or denser k-meshes, moved the energies of ten substitutional solutes in nonmagnetic elemental metals by 0.005 eV (5%) on average, and at most by 0.02. Larger cells weren't tried in compounds. A search with three times the starts and no symmetry changed one of 13 cases drawn at random, none of them an interstitial, by over 0.01 eV. That was Ni in TiN, by 0.06, which can leave its site in several directions. A metal's expansion is an estimate, corrected by the finer mesh's stress and a guessed stiffness, and can differ by 0.05 Å from its relaxed structure's.", "segregation_energy_on_the_site_nearest_the_fault's_middle_eV": {"r2SCAN": -0.557, "PBEsol": -0.502, "RPBE": -0.483}, "agreement": "The methods agree on the sign. They span 0.074, or 14% of their mean size.", "sites": [{"height_ang": -1.16, "segregation_energy_eV": {"r2SCAN": -0.557, "PBEsol": -0.502, "RPBE": -0.483}, "r2SCAN": {"without_the_guest": {"neighbours_ang": "2 Ir at 2.695, 3 Ir at 2.707, 6 Ir at 2.719, 1 Ir at 3.220", "bader_charge_e": -0.02}, "neighbours_ang": "1 Ir at 2.493, 1 Ir at 2.505, 1 Ir at 2.608, 1 Ir at 2.614, 1 Ir at 2.653, 1 Ir at 2.802, 1 Ir at 2.889, 1 Ir at 2.916, 1 Ir at 2.946, 1 Ir at 3.027, 1 Ir at 3.043, 1 Ir at 3.130, 1 Ir at 3.239", "move_off_the_site_ang": 0.33, "bader_charge_e": 0.12, "segregation_on_the_coarser_mesh_eV": -0.518}}, {"height_ang": -3.37, "segregation_energy_eV": {"r2SCAN": -0.259, "PBEsol": -0.21, "RPBE": -0.216}, "r2SCAN": {"without_the_guest": {"neighbours_ang": "3 Ir at 2.707, 9 Ir at 2.718", "bader_charge_e": 0.02}, "neighbours_ang": "1 Ir at 2.484, 1 Ir at 2.497, 1 Ir at 2.503, 1 Ir at 2.725, 1 Ir at 2.736, 1 Ir at 2.758, 1 Ir at 2.780, 1 Ir at 2.805, 1 Ir at 2.817, 1 Ir at 3.050, 1 Ir at 3.056, 1 Ir at 3.082", "move_off_the_site_ang": 0.38, "bader_charge_e": 0.18, "segregation_on_the_coarser_mesh_eV": -0.235}}, {"height_ang": -5.58, "segregation_energy_eV": {"r2SCAN": 0.04}, "r2SCAN": {"without_the_guest": {"neighbours_ang": "12 Ir at 2.718", "bader_charge_e": 0.0}, "neighbours_ang": "1 Ir at 2.554, 1 Ir at 2.559, 1 Ir at 2.640, 2 Ir at 2.649, 1 Ir at 2.752, 1 Ir at 2.760, 1 Ir at 2.862, 1 Ir at 2.867, 1 Ir at 2.897, 2 Ir at 2.980", "move_off_the_site_ang": 0.25, "bader_charge_e": 0.14, "segregation_on_the_coarser_mesh_eV": 0.059}}, {"height_ang": -7.8, "segregation_energy_eV": {"r2SCAN": 0.0}, "r2SCAN": {"without_the_guest": {"neighbours_ang": "12 Ir at 2.719", "bader_charge_e": 0.0}, "neighbours_ang": "1 Ir at 2.556, 1 Ir at 2.576, 1 Ir at 2.600, 1 Ir at 2.706, 1 Ir at 2.728, 1 Ir at 2.734, 1 Ir at 2.780, 1 Ir at 2.787, 1 Ir at 2.810, 1 Ir at 2.935, 1 Ir at 2.962, 1 Ir at 2.976", "move_off_the_site_ang": 0.24, "bader_charge_e": 0.14, "segregation_on_the_coarser_mesh_eV": 0.013}}, {"height_ang": -10.02, "role": "the reference", "stands_at_eV": 0.0, "r2SCAN": {"without_the_guest": {"neighbours_ang": "12 Ir at 2.719", "bader_charge_e": 0.0}, "neighbours_ang": "1 Ir at 2.551, 1 Ir at 2.586, 1 Ir at 2.630, 1 Ir at 2.659, 2 Ir at 2.709, 2 Ir at 2.806, 1 Ir at 2.850, 1 Ir at 2.908, 1 Ir at 2.945, 1 Ir at 2.980", "move_off_the_site_ang": 0.24, "bader_charge_e": 0.14}}], "change_in_the_fault's_energy_for_each_percent_of_those_sites_mJ_per_m2": {"about": "It's an estimate for dilute guests spread at random, with no segregation. One part sums the energies on the 6 atomic planes of Ir nearest the fault, and is uncertain by about 0.8, from the reference alone. The other is from the fault's own stress, as each per cent changes the lattice by +0.08%, taken as alike along all axes.", "r2SCAN": -38.9, "its_parts": {"from_the_sites": -38.8, "from_the_lattice": -0.1}}, "relaxation_volume_at_the_reference_from_the_cell's_pressure_r2SCAN_ang3": 3.4, "clean_fault_r2SCAN": {"energy_mJ_per_m2": 730, "expansion_along_the_normal_ang": 0.07, "volume_for_each_site_ang3": 14.26}, "perfect_crystal_r2SCAN": {"space_group": "Fm-3m (225)", "unstrained_cell_to_which_the_indices_refer": {"a_ang": 3.845, "b_ang": 3.845, "c_ang": 3.845, "alpha": 90.0, "beta": 90.0, "gamma": 90.0}, "bulk_modulus_at_fixed_shape_and_sites_GPa": 377}, "structures_r2SCAN": {"about": "The atoms are those nearest the guest, in Å from it, with z along the fault's normal.", "cell_ang": [[8.157, -4.709, 0.0], [0.0, 9.419, 0.0], [-0.571, 1.24, 22.269]], "at_a_height_of_-1.16_ang": ["Se 0.000 0.000 0.000", "Ir 2.483 0.004 -0.219", "Ir 0.551 -1.142 2.160", "Ir -0.837 1.271 2.117", "Ir 1.074 2.374 -0.210", "Ir 1.097 -2.407 -0.210", "Ir 1.115 -0.788 -2.447", "Ir -1.648 -2.363 -0.221", "Ir -0.260 1.585 -2.433", "Ir -1.687 2.406 -0.219", "Ir -3.019 0.012 -0.218", "Ir -1.628 -0.788 -2.448", "Ir 1.911 1.249 2.141", "Ir -2.194 -1.116 2.106", "Ir 2.451 1.569 -2.415", "Ir -0.255 -3.116 -2.406", "Ir 3.255 -1.111 2.119", "Ir -2.950 1.561 -2.403", "Ir -0.825 -3.461 2.107", "Ir 0.538 3.602 2.120", "Ir -3.538 1.243 2.109", "Ir -0.828 -0.327 4.320", "Ir 3.808 -2.346 -0.211", "Ir 1.903 -3.470 2.126", "Ir 3.818 2.359 -0.209", "Ir 3.835 -0.781 -2.426", "Ir 2.471 -3.136 -2.417", "Ir -2.179 3.600 2.121", "Ir -0.253 4.704 -0.214", "Ir 1.900 -0.322 4.336"], "at_the_reference": ["Se 0.000 0.000 0.000", "Ir -1.347 -0.724 -2.042", "Ir 1.428 -0.720 -2.033", "Ir 0.042 1.679 -2.024", "Ir -1.323 -2.294 0.233", "Ir 1.417 -2.295 0.232", "Ir -2.699 0.093 0.235", "Ir 2.793 0.091 0.233", "Ir -1.332 2.462 0.229", "Ir 1.422 2.459 0.231", "Ir 0.042 -1.508 2.486", "Ir -1.329 0.868 2.481", "Ir 1.414 0.870 2.475", "Ir 0.043 -3.058 -1.993", "Ir -2.669 1.645 -1.989", "Ir 2.752 1.643 -1.986", "Ir -2.661 -1.481 2.441", "Ir 2.742 -1.480 2.438", "Ir 0.041 3.194 2.435", "Ir 0.041 -1.496 -4.232", "Ir -1.322 0.864 -4.230", "Ir 1.404 0.863 -4.226", "Ir -2.680 -3.066 -2.007", "Ir 2.763 -3.067 -2.006", "Ir -4.030 -2.272 0.225", "Ir 4.122 -0.708 -2.005", "Ir 0.042 -4.632 0.222", "Ir -1.321 4.005 -2.004", "Ir -4.040 2.435 0.224", "Ir -1.318 -3.848 2.445"]}, "run_times": ["r²SCAN relaxation of the perfect crystal, in the DFT code (1 atoms): 14 s on 8 vCPUs (AMD EPYC).", "r²SCAN single points of the perfect crystal, in the DFT code (10 atoms): 239 s on 8 vCPUs (AMD EPYC).", "r²SCAN relaxations and single points along a slip, in the DFT code, 2 runs (10 atoms): 245 to 1,993 s each on 16 vCPUs (AMD EPYC).", "a search of a guest's sites and forms on the learned potential PET-MAD (120 atoms): 59 s on 16 vCPUs (Intel Xeon).", "r²SCAN runs of the wide cell without a guest, in the DFT code, 2 runs (120 atoms): 257 to 1,418 s each on 16 vCPUs (AMD EPYC).", "r²SCAN relaxation and single point of a guest at one site, in the DFT code, 5 runs (120 atoms): 1,517 to 5,444 s each on 32 vCPUs (AMD EPYC, Intel Xeon).", "PBEsol search for the perfect crystal's volume, in the DFT code (1 atoms): 5 s on 8 vCPUs (AMD EPYC).", "PBEsol single points on r²SCAN's structures, in the DFT code, 3 runs (120 atoms): 951 to 3,224 s each on 16 vCPUs (AMD EPYC, AMD EPYC 9755, Intel Xeon).", "RPBE search for the perfect crystal's volume, in the DFT code (1 atoms): 4 s on 8 vCPUs (AMD EPYC).", "RPBE single points on r²SCAN's structures, in the DFT code, 3 runs (120 atoms): 778 to 2,993 s each on 16 vCPUs (AMD EPYC, Intel Xeon)."]}